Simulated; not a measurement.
{"formula": "FrCeCdSe3", "space_group": "Cmcm", "property": "band gap", "method": {"name": "HSE06, without phonons or spin–orbit coupling", "program": "dft", "known_error": "We have no test on such magnets, and in our tests on 44 magnetic insulators of 3d metals HSE06 missed the measured gap by 0.7 eV on average."}, "notes": ["Whether the gap is direct is judged in the zone of the magnetic cell, which is twice as large as the crystal's primitive cell and folds its bands.", "Spin–orbit coupling, which is left out, splits a partly filled f shell, and may change this gap markedly.", "The remaining notes are on the crystal's structure and ground state.", "Nearly all the compounds of Fr from which the hull is built are copies of like elements' compounds, so a missing competing phase is likelier than usual.", "r²SCAN leaves the 4f electron of trivalent Ce at the Fermi level, which can make an insulator a metal. A partly filled 4f shell has several states in r²SCAN, and a calculation can end in one that is up to 0.1 eV per atom above the lowest.", "r²SCAN+rVV10 can choose the wrong magnetic order, or give one to a crystal that really has none."], "values": {"band_gap_eV": 3.0, "gap_type": "direct", "least_direct_gap_eV": 3.0, "band_gap_with_spin_orbit_eV": null}, "structure": {"cell": {"a": 4.401, "b": 16.034, "c": 11.435}, "sites": [["Fr", "4c", 0, 0.258, 0.25], ["Ce", "4a", 0, 0, 0], ["Cd", "4c", 0, 0.5408, 0.25], ["Se", "4c", 0, 0.9421, 0.25], ["Se", "8f", 0, 0.3786, 0.5518]], "relaxed_in": "r²SCAN+rVV10", "starting_structure": "a guess, made by putting other elements into another crystal's structure, with its cell estimated from like compounds, by learned potentials and a fit to DFT's volumes"}, "ground_state": {"method": "r²SCAN+rVV10", "program": "dft", "energy_above_hull_meV_per_atom": 0, "band_gap_eV": 1.09, "band_gap_with_spin_orbit_eV": 1.04, "magnetic_order": "antiferromagnetic"}, "notes_on_the_results": {"notes": ["HSE06 with spin–orbit coupling isn't set up here for magnets. The change that the coupling makes in r²SCAN+rVV10 would leave a gap of 2.95 eV, but what it does to this partly filled shell there needn't hold in HSE06."]}, "run_times": {"this_property": ["HSE06 single point with band energies (24 atoms, 6 k-points, bands at 2 k-points, spin-polarised): 8.9 min on 32 vCPUs (Intel Xeon)."]}}